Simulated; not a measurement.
{"formula": "RaThAs2", "space_group": "R-3m", "property": "effective masses", "method": {"name": "r²SCAN+rVV10 without spin–orbit coupling or phonons, as the bare bands' conductivity masses, averaged over each edge's carriers at 300 K", "program": "The DFT code and BoltzTraP2 26.3.1", "known_error": "We have no test on the bands of thorium, whose masses depend strongly on the functional."}, "notes": ["A carrier's mass is the harmonic mean over directions.", "The distance to the next band is the least at one k-point, among the states within 0.1 eV of the edge.", "Spin–orbit coupling splits a degenerate valence top, and can make the holes' density-of-states mass lighter.", "In reality an actinide's 5f bands are much changed by spin–orbit coupling and by correlation, which are left out, so the figures for any edge that is made of them are only a rough guide.", "Coordinates of k are in the reciprocal axes of the conventional cell.", "The remaining notes are on the crystal's structure and ground state.", "Nearly all the compounds of Ra from which the hull is built are copies of like elements' compounds, so a missing competing phase is likelier than usual.", "With spin–orbit coupling a gap in r²SCAN+rVV10 is usually too narrow, so it needn't be nearer the real one than the gap without."], "caution": "The crystal's structure or ground state is in some doubt; see the notes after the results.", "structure": {"cell": {"a": 4.448, "c": 23.076}, "sites": [["Ra", "3a", 0, 0, 0], ["Th", "3b", 0, 0, 0.5], ["As", "6c", 0, 0, 0.2353]], "relaxed_in": "r²SCAN+rVV10", "starting_structure": "a guess, made by putting other elements into another crystal's structure, with its cell estimated from like compounds, by learned potentials and a fit to DFT's volumes"}, "values": {"electron_mass_mₑ": 0.29, "electron_masses_by_direction_mₑ": {"in the ab plane": 0.31, "along c": 0.27}, "electron_density_of_states_mass_mₑ": 0.8, "effective_density_of_conduction_states_at_300_K_per_cm3": 1.8e+19, "conduction_bottom_at": "zone-boundary point k = (0, 0.5, 1)", "distance_to_the_next_conduction_band_eV": 1.93, "hole_mass_mₑ": 0.62, "hole_masses_by_direction_mₑ": {"in the ab plane": 0.53, "along c": 0.94}, "hole_density_of_states_mass_mₑ": 1.2, "effective_density_of_valence_states_at_300_K_per_cm3": 3.2e+19, "valence_top_at": "Γ", "distance_to_the_next_valence_band_eV": 0.0}, "ground_state": {"method": "r²SCAN+rVV10", "program": "dft", "energy_above_hull_meV_per_atom": 0, "magnetic_order": "none"}, "notes_on_the_results": {"notes": ["Two bands meet at the valence top, to within 5 meV.", "The remaining notes are on the crystal's structure and ground state.", "At its size, the gap in r²SCAN+rVV10 is typically 20 to 40% too narrow, by our tests, and can be under half the real one."]}, "run_times": {"this_property": ["r²SCAN+rVV10 single point with band energies, 4 runs (4 atoms, 196 k-points): from 19 s (bands at 50 k-points) to 48 s (bands at 252 k-points) on 4 vCPUs (Intel Xeon), summing to 2.4 min.", "r²SCAN+rVV10 single point with band energies, 2 runs (4 atoms, 196 k-points, bands at 320 k-points): 15 to 16 s each on 16 vCPUs (Intel Xeon).", "BoltzTraP2, band interpolation and Boltzmann transport (4 atoms, 4 bands, 791 irreducible k-points): 32 s on 4 vCPUs (Intel Xeon).", "Together these used 20 vCPU-minutes."]}}